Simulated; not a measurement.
{"reaction": "Ir(EtCp)(CO)2 + O → Ir(cyclo[C(CH2CH2)CHCHCHCH])(CO)2 + OH", "what": "Abstraction in the gas: O takes H from C.", "abbreviations": {"EtCp": "ethylcyclopentadienyl, C7H9"}, "about": "One reaction of two uncharged molecules in the gas. The first is a precursor for atomic layer or chemical vapour deposition, a fragment of one or the product of its earlier exchanges, and the other a co-reactant, etchant, by-product or radical that it may meet. Such reactions run where doses overlap, and are only analogues of those on a surface. The reaction was listed by rule, so the same pair may react faster in another way, and its molecules may never have been made. Each is taken as a monomer, though some, such as BH3 and many of Al's, dimerise. Formulas show which atoms are joined, and no multiple bonds.", "method": {"program": "PySCF 2.15.1, in Gaussian basis sets with density fitting. Elements beyond Kr have scalar-relativistic core potentials, and lighter ones no relativity.", "search": "The learned potential OrbMol-v2 searched each molecule's shapes, conformers and spins. It sought the path from random guesses with the bonds half made, and by drawing the free molecules together, and followed each saddle down on both sides. Isomers of one complex are taken to interconvert freely.", "structures": "The lowest few forms of each molecule and the lowest path's saddles were relaxed in ωB97X-D3(BJ), in def2-TZVP with def2-SVP on C and H. So were that path's intermediates, and the reactants' complex and the deepest one where the potential binds them by over 34 kJ/mol, in one whole spin. That functional also gave the harmonic vibrations (by finite differences), the dipoles, the Mayer bond orders and the Hirshfeld charges, whose free atoms are spherical, spin-restricted Hartree–Fock ones.", "energies": "Single points on those structures in def2-TZVPD, with no counterpoise correction. ωB97M-V is the main method, and each molecule has the spin that is lowest in it. Open shells are unrestricted, and so is a singlet saddle, pair's complex or molecule with a partly filled d shell, where ωB97X-D3(BJ) finds that lower. Those states were tested for stability only in that functional, from which the others start. The d⁰ molecules of Cr, Ru and Os were tested too, unless a doubt says otherwise, but are taken as open shells only where all four functionals prefer that by 8 kJ/mol or more, since exact exchange favours it. Other singlet molecules are restricted and untested. r²SCAN has no exact exchange, and usually puts barriers too low. Spin–orbit coupling is left out, but for the levels of free O, OH and halogen atoms, which are from separate first-order PBE0 runs in our DFT code.", "thermal_terms": "Ideal gases at 1 bar, of rigid rotors with unscaled harmonic vibrations, each in one conformer. The entropy of modes under about 100 cm⁻¹ is damped by Grimme's formula. All the methods share these terms.", "rates": "Transition-state theory from the free reactants over each saddle, with Eckart's tunnelling. That is in series with their meeting, as hard spheres 5 Å across, and with the products' parting, by detailed balance with such a meeting (or for a single product, with its falling apart at kT/h). They're forward rates, in the limit of high pressure, with any complex in a steady state. An error of 10 kJ/mol changes one eightfold at 300 °C. The shared entropies' error can be tenfold too, and isn't in the spread."}, "known_errors": ["Against measurements on small molecules, ωB97M-V missed three of our five marks. Its reaction enthalpies are off by 7 kJ/mol on average (8%) in 27 cases with no transition metal, which passed, and by 20 (24%) in 14 with one, which missed. Its 16 rates of abstraction are off threefold on average, which passed. Its 12 other rates are off twentyfold, and their changes between like cases by 106%, which missed. The worst are its only two of transition metals: Ti(NMe2)4 with NH3 is ten million times too slow, for no known reason, and Fe(CO)4 with H2, which changes spin, 20,000 times too fast. Its 20 activation energies are off by 7 kJ/mol (42%), which missed. In that order CCSD(T), which lacks that Ti case, is off by 6%, 16%, elevenfold, eightfold and 21%. Four more cases have no calculated rate. Nearly all the rates are of silanes and germanes, and none is of Mo, W, Ru, Rh or Ir, nor of an exchange between centres, a silylation, an addition to an oxo or a transfer of O.", "In 47 random cases with a rate, most of them small, a separate search from other random starts gave one over ten times higher in 1 (2%), by 300,000 times, and over ten times lower in 2.", "DFT refines only the potential's lowest saddle for a stage, unless that fails. "], "molecules": {"Ir(EtCp)(CO)2": {"spin": "singlet", "reacting_bonds": ["C–H 1.10 Å, order 0.97"], "charges_e": ["Ir +0.04", "C -0.12"], "dipole_D": 3.84, "symmetry_number": 1}, "O": {"spin": "triplet", "dipole_D": 0.0, "symmetry_number": 1}, "Ir(cyclo[C(CH2CH2)CHCHCHCH])(CO)2": {"spin": "doublet", "charges_e": ["Ir +0.04"], "dipole_D": 3.8, "symmetry_number": 1}, "OH": {"spin": "doublet", "reacting_bonds": ["O–H 0.98 Å, order 0.99"], "charges_e": ["O -0.17"], "dipole_D": 1.75, "symmetry_number": 1}}, "reaction_enthalpy_at_298_K_kJ_mol": {"ωB97M-V": -6.1, "PW6B95-D3(BJ)": -4.8, "PBE0-D3(BJ)": -13.3, "r²SCAN-D4": -32.0, "range": "27.2 kJ/mol, 194% of their mean size", "signs": "agree"}, "of_which_zero_point_kJ_mol": -17.7, "reaction_entropy_at_298_K_J_mol_K": 30.7, "ωB97M-V_reaction_free_energy_at_1_bar_kJ_mol": {"100 °C": -17.7, "200 °C": -21.3, "300 °C": -25.1, "400 °C": -28.9}, "paths": [{"whole_spin": "triplet", "tries": 208, "path": "The lowest found. A lower one may exist.", "stages": [{"saddle_between": "the reactants' complex and the products' complex, by descents on the potential, whose saddle is like this one", "imaginary_mode_cm-1": "1748i", "enthalpy_over_the_free_reactants_at_298_K_kJ_mol": {"ωB97M-V": -18.0, "PW6B95-D3(BJ)": -26.9, "PBE0-D3(BJ)": -31.3, "r²SCAN-D4": -67.1, "range": "49.1 kJ/mol, 137% of their mean size", "signs": "agree"}, "of_which_zero_point_kJ_mol": -15.8, "entropy_at_298_K_J_mol_K": -134.9, "parting": ["C–H 1.34 Å, order 0.51"], "forming": ["O–H 1.16 Å, order 0.55"], "other_bonds_between_the_two": ["Ir–O 2.42 Å, order 0.47"], "charge_on_the_first_reactants_atoms_e": 0.35, "spin_on_them": 1.06, "structure_Å": "Ir 0.00 0.00 0.00; C -2.72 1.57 1.65; H -3.79 1.82 1.73; H -2.57 1.16 0.39; H -2.09 2.46 1.74; C -2.28 0.38 2.48; H -2.96 -0.46 2.30; H -2.34 0.61 3.56; C -0.88 -0.05 2.16; C 0.28 0.79 2.07; H 0.30 1.85 2.31; C 1.43 -0.03 1.79; H 2.46 0.32 1.72; C 0.98 -1.35 1.57; H 1.59 -2.21 1.31; C -0.46 -1.35 1.75; H -1.11 -2.22 1.66; C 0.30 1.51 -1.08; O 0.48 2.44 -1.72; C -0.28 -1.07 -1.52; O -0.46 -1.74 -2.43; O -2.30 0.54 -0.55"}], "lowest_complexes_found": [{"what": "the reactants' complex", "enthalpy_over_the_free_reactants_at_298_K_kJ_mol": {"ωB97M-V": -54.5, "PW6B95-D3(BJ)": -58.2, "PBE0-D3(BJ)": -54.2, "r²SCAN-D4": -78.2, "range": "24.0 kJ/mol, 39% of their mean size", "signs": "agree"}, "entropy_at_298_K_J_mol_K": -117.2, "parting": ["C–H 1.10 Å, order 0.97"], "forming": ["O–H 2.57 Å, order 0.00"], "other_bonds_between_the_two": ["Ir–O 2.37 Å, order 0.47"], "charge_on_the_first_reactants_atoms_e": 0.29, "spin_on_them": 0.58}]}], "rates": {"°C": [100, 200, 300, 400], "log10_rate_constant_cm3_per_molecule_and_s": {"ωB97M-V": [-10.9, -11.3, -11.5, -11.6], "PW6B95-D3(BJ)": [-9.8, -10.3, -10.7, -10.9], "PBE0-D3(BJ)": [-9.5, -9.9, -10.3, -10.5], "r²SCAN-D4": [-9.2, -9.2, -9.2, -9.1], "range": [1.7, 2.1, 2.3, 2.5]}, "ωB97M-V_log10_chance_per_collision": [-1.7, -2.1, -2.3, -2.4], "ωB97M-V_limited_at_300_°C_by": "a saddle", "ωB97M-V_tunnelling_factor_at_the_highest_saddle": [1.0, 1.0, 1.0, 1.0]}, "run_times": ["search over shapes, conformers and spins, with the learned potential OrbMol-v2, 3 runs (2 to 21 atoms): 9 to 194 s each on 4 vCPUs (AMD EPYC, Intel Xeon).", "ωB97X-D3(BJ) relaxations and vibrations, and single points in four functionals, in PySCF, 2 runs (20 to 21 atoms): 3,504 to 6,555 s each on 8 vCPUs (AMD EPYC).", "ωB97X-D3(BJ) relaxations and vibrations, and single points in four functionals, in PySCF, 2 runs (1 to 2 atoms): 5 to 7 s each on 4 vCPUs (AMD EPYC).", "search for a reaction's path, with the learned potential OrbMol-v2, 2 runs (22 atoms): 928 to 1,060 s each on 16 vCPUs (AMD EPYC).", "ωB97X-D3(BJ) saddle search and vibrations, and single points in four functionals, in PySCF (22 atoms): 2,868 s on 16 vCPUs (AMD EPYC).", "ωB97X-D3(BJ) relaxation of a complex, its vibrations, and single points in four functionals, in PySCF (22 atoms): 4,986 s on 16 vCPUs (AMD EPYC)."]}